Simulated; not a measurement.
{"property": "how strain changes a point defect's energies", "host": "SiGe ordered as zinc blende", "formula": "SiGe", "defect": "Cr on a site of Si", "symbol": "Cr_Si", "method": "Plane-wave PAW DFT, in a supercell of 256 sites with one k-point away from Γ, Gaussian smearing of 0.01 eV and no symmetry, at 0 K and without vibrations, dispersion or spin–orbit coupling. Each charge starts from its own lowest site, structure and spin, which a search of many sites, rebonded shapes and random moves had found in r²SCAN and HSE06, without strain. HSE06 relaxed the atoms to 0.005 eV/Å without strain, and to 0.01 at each strain of the series. DD-r²SCAN and r²SCAN each moved the atoms again, without strain. Each method has its own lattice and elastic constants, and its cutoff's middle is 390 eV in HSE06, 570 eV in DD-r²SCAN and 570 eV in r²SCAN. DD-r²SCAN is a dielectric-dependent global hybrid on r²SCAN, whose 7.7% of exact exchange is the inverse of r²SCAN's optical permittivity. G₀W₀ gives only the slope of the host's gap, on r²SCAN's orbitals and lattice and among 6×6×6 k-points. Each relaxed cell was searched for lower electronic states, with an open shell's net spin held. A strained one starts from the unstrained structure and magnetic order, so another form may come lower under strain. Dipoles come from the stress less the perfect supercell's, averaged over the defect's own symmetry. Charged formation energies have Kumagai and Oba's correction, with r²SCAN's static permittivity and its slope in the strain. Their dipoles take the band edge's own slope, in place of the program's estimated offset.", "known_error": "Against measurements, and as a share of their mean size, HSE06 missed the volumes of 12 dopants in Si, Ge, GaAs and diamond by 20% on average, the pressure shifts of 16 levels in Si, Ge, GaAs and InP by 19%, and the traceless dipoles of 6 defects in Si and diamond by 26%, with every clear sign right. Most of those levels' shifts are largely the band's own. No other host was checked, and so no oxide or nitride.", "definitions": "Strain and stress are positive in tension. The conventional cell's a lies along x and its b in the plane of x and y, and tensors are listed as xx, yy, zz, yz, xz and xy. The elastic dipole is minus the formation energy's slope in the strain, with the atoms' chemical potentials fixed. The relaxation volume is that energy's slope in the pressure, where 1 Å³ is 6.24 meV/GPa. It's the crystal's change of volume at a fixed number of sites. An atom's listed neighbours are only its nearest, and may leave out bonds that are over about a tenth longer. A charged defect's values depend on where its electrons go, and have the Fermi level tied to the valence band's top unless they name the conduction band. Where a strain splits either edge, dipoles and slopes take its mean, while the series takes the highest valence state and the lowest conduction one. Under biaxial strain the crystal is a film on the named plane with a free face, and under uniaxial stress a bar along the named direction with free sides, both by linear elasticity. Slopes are for the printed orientation under each equivalent plane or direction. The series takes at each sign the one that lowers the energy most, as if the defect could turn. Each charge is oriented and turned by itself, so the difference of two charges' printed slopes needn't be a level's.", "notes": [], "host_crystal": {"space_group": "F-43m", "a_b_c_Å": {"HSE06": [5.551, 5.551, 5.551], "DD-r²SCAN": [5.538, 5.538, 5.538], "r²SCAN": [5.547, 5.547, 5.547]}, "volume_per_atom_Å3": {"HSE06": 21.38, "DD-r²SCAN": 21.24, "r²SCAN": 21.33}, "bulk_modulus_GPa": {"HSE06": 85, "DD-r²SCAN": 87, "r²SCAN": 84}, "elastic_constants_in_HSE06_GPa": {"C11": 150, "C12": 53, "C44": 76}, "band_gap_eV": {"HSE06": 1.1, "DD-r²SCAN": 1.08, "r²SCAN": 0.77}, "gap_under_pressure_meV_per_GPa": {"HSE06": -17.6, "DD-r²SCAN": -16.5, "r²SCAN": -17.6, "G₀W₀": -11.4}, "dipole_to_add_per_unit_charge_for_the_conduction_band_in_HSE06_eV": [-1.5, -1.5, -1.5, 0.0, 0.0, 0.0]}, "states": [{"charge": 0, "net_spin_μB": 2, "structure_in_HSE06": {"point_group_within_0.04_Å": "-43m", "in_words": "One Cr has 4 Ge at 2.48 Å, and lies on a site of Si, which in the perfect crystal has 4 neighbours at a mean 2.40 Å. The largest moments, in μB, are 3.34 on Cr, -0.14 on Ge, -0.14 on Ge and -0.14 on Ge.", "nearest_atoms_Å": ["Cr 0.00 0.00 0.00", "Ge 1.43 -1.43 -1.43", "Ge -1.43 1.43 -1.43", "Ge -1.43 -1.43 1.43", "Ge 1.43 1.43 1.43"]}, "Bader_charges_and_volumes_in_HSE06": "Cr +0.71 e and 16.4 Å³; the perfect host's Ge -0.29 e and 23.2 Å³; the perfect host's Si +0.29 e and 19.6 Å³", "elastic_dipole_eV": {"HSE06": [3.0, 3.0, 3.0, 0.0, 0.0, 0.0], "DD-r²SCAN": [2.6, 2.6, 2.6, 0.0, 0.0, 0.0], "r²SCAN": [2.1, 2.1, 2.1, 0.0, 0.0, 0.0]}, "relaxation_volume_Å3": {"HSE06": 5.6, "DD-r²SCAN": 4.7, "r²SCAN": 3.9}, "slopes_of_the_formation_energy": {"meV_per_%_of_biaxial_strain": {"(0 0 1), (0 1 0), (1 0 0)": {"HSE06": -39, "DD-r²SCAN": -33, "r²SCAN": -27}}, "meV_per_%_of_strain_under_uniaxial_stress": {"[1 1 0], [1 -1 0], [1 0 -1], [0 1 1], [0 1 -1], [1 0 1]": {"HSE06": -19, "DD-r²SCAN": -16, "r²SCAN": -13}}}}, {"charge": -1, "net_spin_μB": 3, "structure_in_HSE06": {"point_group_within_0.04_Å": "mm2", "in_words": "One Cr has 4 Ge at 2.45 to 2.48 Å, and lies 0.17 Å from a site of Si, which in the perfect crystal has 4 neighbours at a mean 2.40 Å. The largest moments, in μB, are 3.45 on Cr.", "nearest_atoms_Å": ["Cr 0.00 0.00 0.00", "Ge -1.51 1.20 -1.51", "Ge 1.51 1.20 1.51", "Ge 1.37 -1.55 -1.37", "Ge -1.37 -1.55 1.37"]}, "Bader_charges_and_volumes_in_HSE06": "Cr +0.75 e and 16.0 Å³", "elastic_dipole_eV": {"HSE06": [4.3, 0.5, 4.3, 0.0, 4.6, 0.0], "DD-r²SCAN": [4.0, 0.3, 4.0, 0.0, 4.5, 0.0], "r²SCAN": [3.6, 0.0, 3.6, 0.0, 4.3, 0.0]}, "relaxation_volume_Å3": {"HSE06": 5.6, "DD-r²SCAN": 5.1, "r²SCAN": 4.5}, "relaxation_volume_with_the_Fermi_level_at_the_conduction_band_Å3": {"HSE06": 8.5, "DD-r²SCAN": 7.8, "r²SCAN": 7.3}, "slopes_of_the_formation_energy": {"meV_per_%_of_biaxial_strain": {"(0 0 1), (1 0 0)": {"HSE06": -17, "DD-r²SCAN": -15, "r²SCAN": -10}, "(0 1 0)": {"HSE06": -82, "DD-r²SCAN": -78, "r²SCAN": -72}}, "meV_per_%_of_strain_under_uniaxial_stress": {"[1 1 0], [1 -1 0], [0 1 1], [0 1 -1]": {"HSE06": -8, "DD-r²SCAN": -7, "r²SCAN": -5}, "[1 0 -1]": {"HSE06": 9, "DD-r²SCAN": 9, "r²SCAN": 10}, "[1 0 1]": {"HSE06": -88, "DD-r²SCAN": -84, "r²SCAN": -79}}}}], "levels": [{"transition": "(0/-1)", "above_the_valence_band_eV": {"HSE06": 0.65, "DD-r²SCAN": 0.69, "r²SCAN": 0.6}, "growth_of_its_distance_from_the_valence_band_meV_per_GPa": {"HSE06": 0, "DD-r²SCAN": 2, "r²SCAN": 3}, "growth_of_its_distance_from_the_conduction_band_meV_per_GPa": {"HSE06": -18, "DD-r²SCAN": -19, "r²SCAN": -21}}], "agreement_of_the_methods": "Each of the defect's volumes and slopes has 3 methods. Of the 11 that aren't close to zero, they agree on every sign, and their range is a median 21% of the largest size.", "series_in_HSE06": {"hydrostatic_pressure": {"volume_change_%": [-1.5, 0.0, 1.5], "pressure_GPa": [1.32, 0.0, -1.23], "band_gap_eV": [1.074, 1.096, 1.118], "charge_0": {"change_in_formation_energy_meV": [44, 0, -45], "mean_distance_from_Cr_to_its_4_nearest_Ge_Å": [2.465, 2.48, 2.495]}, "charge_-1": {"change_in_formation_energy_meV": [44, 0, -47], "mean_distance_from_Cr_to_its_4_nearest_Ge_Å": [2.45, 2.463, 2.477]}, "(0/-1)_above_the_valence_band_eV": [0.652, 0.652, 0.65]}, "biaxial_strain_on_(0 0 1)_unless_another_is_named": {"strain_%": [-2.0, -1.0, 0.0, 1.0, 2.0], "stress_GPa": [-3.53, -1.71, 0.0, 1.6, 3.09], "volume_change_per_unit_strain": 1.29, "band_gap_eV": [0.855, 0.977, 1.096, 0.923, 0.755], "rise_of_the_valence_top_beyond_its_mean_slope_meV": [99, 47, 0, 88, 174], "what_spin–orbit_coupling_would_add_to_that_rise_meV": [1, 0, 0, -29, -40], "charge_0": {"change_in_formation_energy_meV": [48, 32, 0, -45, -101], "mean_distance_from_Cr_to_its_4_nearest_Ge_Å": [2.456, 2.468, 2.48, 2.493, 2.506]}, "charge_-1": {"plane": ["(0 0 1)", "(0 0 1)", null, "(0 1 0)", "(0 1 0)"], "change_in_formation_energy_meV": [-191, -76, 0, -175, -355], "mean_distance_from_Cr_to_its_4_nearest_Ge_Å": [2.44, 2.453, 2.463, 2.474, 2.486]}, "(0/-1)_above_the_valence_band_eV": [0.412, 0.544, 0.652, 0.522, 0.398]}, "uniaxial_stress_along_[1 1 0]_unless_another_is_named": {"strain_%": [-1.0, 0.0, 1.0], "stress_GPa": [-1.62, 0.0, 1.55], "volume_change_per_unit_strain": 0.62, "band_gap_eV": [0.991, 1.096, 1.006], "rise_of_the_valence_top_beyond_its_mean_slope_meV": [71, 0, 42], "what_spin–orbit_coupling_would_add_to_that_rise_meV": [-24, 0, -8], "charge_0": {"change_in_formation_energy_meV": [15, 0, -22], "mean_distance_from_Cr_to_its_4_nearest_Ge_Å": [2.474, 2.48, 2.486]}, "charge_-1": {"direction": ["[1 0 -1]", null, "[1 0 1]"], "change_in_formation_energy_meV": [-85, 0, -130], "mean_distance_from_Cr_to_its_4_nearest_Ge_Å": [2.458, 2.463, 2.468]}, "(0/-1)_above_the_valence_band_eV": [0.552, 0.652, 0.544]}}, "run_times": ["HSE06 relaxation and search for lower states of the perfect supercell, in the DFT code (256 atoms): 55 s on one H200.", "HSE06 relaxation and search for lower states, in the DFT code, 2 runs (256 atoms): 64 to 97 s each on one H200.", "HSE06 relaxations and searches for lower states under strain of the perfect supercell, in the DFT code, 5 runs (256 atoms): 92 to 180 s each on one H200.", "HSE06 relaxations and searches for lower states under strain, in the DFT code, 2 runs (256 atoms): 434 to 514 s each on one H200.", "HSE06 relaxations and searches for lower states under strain of the perfect supercell, in the DFT code (256 atoms): 205 s on one H100.", "DD-r²SCAN relaxation and search for lower states of the perfect supercell, in the DFT code (256 atoms): 102 s on one H200.", "DD-r²SCAN relaxation and search for lower states, in the DFT code, 2 runs (256 atoms): 106 to 126 s each on one H200.", "r²SCAN relaxation and search for lower states of the perfect supercell, in the DFT code (256 atoms): 176 s on 32 vCPUs (AMD EPYC).", "r²SCAN relaxation and search for lower states, in the DFT code, 2 runs (256 atoms): 329 to 421 s each on 32 vCPUs (AMD EPYC)."]}